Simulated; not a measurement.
{"series": "Diffusion of Y along grain boundaries of Ir (fcc)", "what_changes": "the boundary", "about": "These values are gathered from the members' own records, and the series may have further members that aren't given here. A pair of members is compared in the methods that have both. The methods disagree on it if two put it in opposite orders, each by more than any stated margin, and it's otherwise too close to tell if one is within that margin. Signs are counted likewise. A percentage is null where the mean size is within the margin. Agreement between methods doesn't show that they're right.", "quantities": [{"quantity": "activation energy in the easiest direction, in eV", "methods_and_checks": ["r²SCAN forms and saddles in the DFT code, from a learned potential's search, with the other methods as single points on those structures, scaled to their own lattices. They're at 0 K, with one defect in a small periodic cell. Each activation energy counts from the lowest state in its own cell, so a boundary that binds the mover can have a higher one than the crystal and still carry more. H, B, C, N and O were made to travel only as interstitials. This sort missed its lab check, of activation energies in metals. Differences between guests in one metal were off by 0.41 eV, or 148% of their measured size. Differences between metals' self-diffusion were off by 0.50 eV, or 54% of their measured size. Most guests' measurements are of the triple product, which includes segregation, and were compared with the route's top over the guest in the perfect crystal. The median of three of our higher-energy boundaries stood for a polycrystal. Each was taken in its easiest direction, though a real polycrystal needs the harder ones too."], "members": [{"member": "Σ11 (113)[1-10] symmetric tilt boundary", "r²SCAN": 3.57, "PBEsol": 3.51, "RPBE": 3.28}, {"member": "Σ5 (210)[001] symmetric tilt boundary", "r²SCAN": 3.39, "PBEsol": 3.56, "RPBE": 3.12}, {"member": "Σ5 (310)[001] symmetric tilt boundary", "r²SCAN": 4.24, "PBEsol": 4.5, "RPBE": 3.94}], "agreement": {"margin": 0.05, "all methods": {"on_each_member's_sign": {"agree": 3, "disagree": 0}, "on_each_pair's_order": {"agree": 2, "disagree": 0, "too_close_to_tell": 1}}, "PBEsol against r²SCAN": {"on_each_member's_sign": {"agree": 3, "disagree": 0}, "on_each_pair's_order": {"agree": 2, "disagree": 0, "too_close_to_tell": 1}, "mean_difference": 0.123, "mean_absolute_difference_as_percent_of_the_mean_size": 4.4, "mean_absolute_difference_in_changes_between_members_as_percent_of_their_mean_size": 37.6}, "RPBE against r²SCAN": {"on_each_member's_sign": {"agree": 3, "disagree": 0}, "on_each_pair's_order": {"agree": 3, "disagree": 0}, "mean_difference": -0.287, "mean_absolute_difference_as_percent_of_the_mean_size": 7.7, "mean_absolute_difference_in_changes_between_members_as_percent_of_their_mean_size": 3.5}}}, {"quantity": "segregation energy of the lowest state, in eV (negative where it's bound)", "methods_and_checks": ["r²SCAN forms and saddles in the DFT code, from a learned potential's search, with the other methods as single points on those structures, scaled to their own lattices. They're at 0 K, with one defect in a small periodic cell. Each activation energy counts from the lowest state in its own cell, so a boundary that binds the mover can have a higher one than the crystal and still carry more. H, B, C, N and O were made to travel only as interstitials. This sort missed its lab check, of activation energies in metals. Differences between guests in one metal were off by 0.41 eV, or 148% of their measured size. Differences between metals' self-diffusion were off by 0.50 eV, or 54% of their measured size. Most guests' measurements are of the triple product, which includes segregation, and were compared with the route's top over the guest in the perfect crystal. The median of three of our higher-energy boundaries stood for a polycrystal. Each was taken in its easiest direction, though a real polycrystal needs the harder ones too."], "members": [{"member": "Σ11 (113)[1-10] symmetric tilt boundary", "r²SCAN": -1.31, "PBEsol": -1.03, "RPBE": -1.18}, {"member": "Σ5 (210)[001] symmetric tilt boundary", "r²SCAN": -2.59, "PBEsol": -2.48, "RPBE": -2.42}, {"member": "Σ5 (310)[001] symmetric tilt boundary", "r²SCAN": -2.56, "PBEsol": -2.55, "RPBE": -2.4}], "agreement": {"margin": 0.05, "all methods": {"on_each_member's_sign": {"agree": 3, "disagree": 0}, "on_each_pair's_order": {"agree": 2, "disagree": 0, "too_close_to_tell": 1}}, "PBEsol against r²SCAN": {"on_each_member's_sign": {"agree": 3, "disagree": 0}, "on_each_pair's_order": {"agree": 2, "disagree": 0, "too_close_to_tell": 1}, "mean_difference": 0.133, "mean_absolute_difference_as_percent_of_the_mean_size": 6.2, "mean_absolute_difference_in_changes_between_members_as_percent_of_their_mean_size": 21.1}, "RPBE against r²SCAN": {"on_each_member's_sign": {"agree": 3, "disagree": 0}, "on_each_pair's_order": {"agree": 2, "disagree": 0, "too_close_to_tell": 1}, "mean_difference": 0.153, "mean_absolute_difference_as_percent_of_the_mean_size": 7.1, "mean_absolute_difference_in_changes_between_members_as_percent_of_their_mean_size": 3.1}}}, {"quantity": "activation energy in the easiest direction less the perfect crystal's, in eV", "methods_and_checks": ["r²SCAN forms and saddles in the DFT code, from a learned potential's search, with the other methods as single points on those structures, scaled to their own lattices. They're at 0 K, with one defect in a small periodic cell. Each activation energy counts from the lowest state in its own cell, so a boundary that binds the mover can have a higher one than the crystal and still carry more. H, B, C, N and O were made to travel only as interstitials. This sort missed its lab check, of activation energies in metals. Differences between guests in one metal were off by 0.41 eV, or 148% of their measured size. Differences between metals' self-diffusion were off by 0.50 eV, or 54% of their measured size. Most guests' measurements are of the triple product, which includes segregation, and were compared with the route's top over the guest in the perfect crystal. The median of three of our higher-energy boundaries stood for a polycrystal. Each was taken in its easiest direction, though a real polycrystal needs the harder ones too."], "members": [{"member": "Σ11 (113)[1-10] symmetric tilt boundary", "r²SCAN": -0.13, "PBEsol": -0.55, "RPBE": -0.18}, {"member": "Σ5 (210)[001] symmetric tilt boundary", "r²SCAN": -0.3, "PBEsol": -0.5, "RPBE": -0.34}, {"member": "Σ5 (310)[001] symmetric tilt boundary", "r²SCAN": 0.55, "PBEsol": 0.44, "RPBE": 0.48}], "agreement": {"margin": 0.05, "all methods": {"on_each_member's_sign": {"agree": 3, "disagree": 0}, "on_each_pair's_order": {"agree": 2, "disagree": 0, "too_close_to_tell": 1}}, "PBEsol against r²SCAN": {"on_each_member's_sign": {"agree": 3, "disagree": 0}, "on_each_pair's_order": {"agree": 2, "disagree": 0, "too_close_to_tell": 1}, "mean_difference": -0.243, "mean_absolute_difference_as_percent_of_the_mean_size": 74.5, "mean_absolute_difference_in_changes_between_members_as_percent_of_their_mean_size": 36.5}, "RPBE against r²SCAN": {"on_each_member's_sign": {"agree": 3, "disagree": 0}, "on_each_pair's_order": {"agree": 3, "disagree": 0}, "mean_difference": -0.0533, "mean_absolute_difference_as_percent_of_the_mean_size": 16.3, "mean_absolute_difference_in_changes_between_members_as_percent_of_their_mean_size": 3.5}}}, {"quantity": "activation energy of that mover's dilute flux in the easiest direction less the perfect crystal's, in eV (with the segregation energy counted)", "methods_and_checks": ["r²SCAN forms and saddles in the DFT code, from a learned potential's search, with the other methods as single points on those structures, scaled to their own lattices. They're at 0 K, with one defect in a small periodic cell. Each activation energy counts from the lowest state in its own cell, so a boundary that binds the mover can have a higher one than the crystal and still carry more. H, B, C, N and O were made to travel only as interstitials. This sort missed its lab check, of activation energies in metals. Differences between guests in one metal were off by 0.41 eV, or 148% of their measured size. Differences between metals' self-diffusion were off by 0.50 eV, or 54% of their measured size. Most guests' measurements are of the triple product, which includes segregation, and were compared with the route's top over the guest in the perfect crystal. The median of three of our higher-energy boundaries stood for a polycrystal. Each was taken in its easiest direction, though a real polycrystal needs the harder ones too."], "members": [{"member": "Σ11 (113)[1-10] symmetric tilt boundary", "r²SCAN": -1.43, "PBEsol": -1.58, "RPBE": -1.35}, {"member": "Σ5 (210)[001] symmetric tilt boundary", "r²SCAN": -2.89, "PBEsol": -2.98, "RPBE": -2.77}, {"member": "Σ5 (310)[001] symmetric tilt boundary", "r²SCAN": -2.01, "PBEsol": -2.11, "RPBE": -1.92}], "agreement": {"margin": 0.05, "all methods": {"on_each_member's_sign": {"agree": 3, "disagree": 0}, "on_each_pair's_order": {"agree": 3, "disagree": 0}}, "PBEsol against r²SCAN": {"on_each_member's_sign": {"agree": 3, "disagree": 0}, "on_each_pair's_order": {"agree": 3, "disagree": 0}, "mean_difference": -0.113, "mean_absolute_difference_as_percent_of_the_mean_size": 5.4, "mean_absolute_difference_in_changes_between_members_as_percent_of_their_mean_size": 4.1}, "RPBE against r²SCAN": {"on_each_member's_sign": {"agree": 3, "disagree": 0}, "on_each_pair's_order": {"agree": 3, "disagree": 0}, "mean_difference": 0.0967, "mean_absolute_difference_as_percent_of_the_mean_size": 4.6, "mean_absolute_difference_in_changes_between_members_as_percent_of_their_mean_size": 2.7}}}]}